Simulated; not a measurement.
{"formula": "BaNiGa3", "space_group": "Cmcm", "property": "Bader charges", "method": {"name": "r²SCAN, with Bader's analysis of the density", "program": "our DFT code", "known_error": "In our tests on over 100 crystals, our DFT code's and VASP's mean charges of an element differed by 0.01 e in the median, and by about 0.3 e at most, in perchlorates, where our DFT code's match a calculation with all the electrons."}, "notes": ["Sites are numbered by element in the order of the structure's list, and are given only where an element's atoms differ by 0.05 e or more.", "A Bader charge is not an oxidation state: in a salt it's usually smaller, and in an alloy it also counts how the atoms share the space.", "Our own script averages the atoms' charges, and gives any maximum of the density on a bond between two like atoms of a non-metal or metalloid to those atoms.", "Electrons between the atoms, as in an electride, count as an atom's unless the density has a maximum there."], "values": {"mean_charges_e": {"Ba": 1.2, "Ni": -0.61, "Ga": -0.19}, "charges_of_unlike_sites_e": {"Ga1": -0.32, "Ga2": -0.13}, "mean_basin_volumes_Å3": {"Ba": 25.0, "Ni": 17.9, "Ga": 20.5}}, "structure": {"cell": {"a": 6.375, "b": 10.318, "c": 6.351}, "sites": [["Ba", "4c", 0, 0.2356, 0.25], ["Ni", "4c", 0, 0.6217, 0.25], ["Ga", "4c", 0, 0.8599, 0.25], ["Ga", "8e", 0.2842, 0, 0]], "relaxed_in": "r²SCAN", "starting_structure": "a guess, made by putting other elements into a structure that a learned potential had relaxed, and scaling its cell"}, "ground_state": {"method": "r²SCAN", "program": "our DFT code", "energy_above_hull_meV_per_atom": 104, "magnetic_order": "none"}, "run_times": {"this_property": ["Our DFT code, r²SCAN single point with Bader charges (10 atoms, 448 k-points): 43 s on 4 vCPUs (AMD EPYC)."]}}